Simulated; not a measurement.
{"series": "Reactions of Ru(cymene) at models of a dielectric's sites", "what_changes": "the site", "about": "These values are gathered from the members' own records, and the series may have further members that aren't given here. A pair of members is compared in the methods that have both. The methods disagree on it if two put it in opposite orders, each by more than any stated margin, and it's otherwise too close to tell if one is within that margin. Signs are counted likewise. A percentage is null where the mean size is within the margin. Agreement between methods doesn't show that they're right.", "quantities": [{"quantity": "the reaction's enthalpy at 298 K, in kJ/mol", "methods_and_checks": ["Single points in def2-TZVPD in PySCF, on ωB97X-D3(BJ) structures (or in a few cases ωB97X-V's) that the learned potential OrbMol-v2 proposed, with harmonic thermal terms. Each is one reaction of free molecules in the gas, which was listed by rule, and the pair may react faster in another way. Against measurements on small molecules, ωB97M-V missed three of our five marks. Its reaction enthalpies are off by 7 kJ/mol on average (8%) in 27 cases with no transition metal, which passed, and by 20 (24%) in 14 with one, which missed. Its 16 rates of abstraction are off threefold on average, which passed. Its 12 other rates are off twentyfold, and their changes between like cases by 106%, which missed. The worst are its only two of transition metals: Ti(NMe2)4 with NH3 is ten million times too slow, for no known reason, and Fe(CO)4 with H2, which changes spin, 20,000 times too fast. Its 20 activation energies are off by 7 kJ/mol (42%), which missed. In that order CCSD(T), which lacks that Ti case, is off by 6%, 16%, elevenfold, eightfold and 21%. Four more cases have no calculated rate. Nearly all the rates are of silanes and germanes, and none is of Mo, W, Ru, Rh or Ir, nor of an exchange between centres, a silylation, an addition to an oxo or a transfer of O. The second reactant is a small molecule that stands for one site of a surface, and its other groups only cap the bonds that would go on into the solid. It's free in the gas, so it lacks the solid's stiffness, crowding and neighbouring sites, and a cap that bends round and binds can set a value or a trend. Each molecule is taken as a monomer, though some dimerise, as many of Al's do. No site's model was checked against a measurement on a surface. So a small difference between two sites may be chance."], "members": [{"member": "a phenolic hydroxyl (an oxidised carbon mask, or a resist, as C6H5OH), at its H–OC6H5: Ru(cymene) + C6H5OH → RuH(OC6H5)(cymene) (cymene is p-cymene, C10H14) (Ru(cymene) as a triplet)", "note": "Ru(cymene) is a fragment of the precursor Ru(cymene)(chd), and the cost of making it is left out. In the product the new group has bent back and binds the metal again (Ru–C 2.19 Å, order 0.29; Ru–C 2.30 Å, order 0.44), which lowers its enthalpy and entropy. A surface may not allow that, unless it's by a neighbouring group of the site itself. Its own record has other doubts.", "ωB97M-V": -200.8, "PW6B95-D3(BJ)": -200.5, "PBE0-D3(BJ)": -200.0, "r²SCAN-D4": -234.6}, {"member": "a silanol on nitride (silicon nitride, as Si(OH)(NH2)3), at its H–OSi(NH2)3: Ru(cymene) + Si(OH)(NH2)3 → RuH(OSi(NH2)3)(cymene) (cymene is p-cymene, C10H14) (Ru(cymene) as a triplet)", "note": "Ru(cymene) is a fragment of the precursor Ru(cymene)(chd), and the cost of making it is left out. In the product the new group has bent back and binds the metal again (Ru–N 2.15 Å, order 0.48), which lowers its enthalpy and entropy. A surface may not allow that, unless it's by a neighbouring group of the site itself. Its own record has other doubts.", "ωB97M-V": -235.5, "PW6B95-D3(BJ)": -235.2, "PBE0-D3(BJ)": -233.9, "r²SCAN-D4": -266.7}, {"member": "a silanol, in a model with no Si–H (silica, as Si(OH)4), at its H–OSi(OH)3: Ru(cymene) + Si(OH)4 → RuH(OSi(OH)3)(cymene) (cymene is p-cymene, C10H14) (Ru(cymene) as a triplet)", "note": "Ru(cymene) is a fragment of the precursor Ru(cymene)(chd), and the cost of making it is left out. In the product the new group has bent back and binds the metal again (Ru–O 2.20 Å, order 0.31), which lowers its enthalpy and entropy. A surface may not allow that, unless it's by a neighbouring group of the site itself. Its own record has other doubts.", "ωB97M-V": -199.5, "PW6B95-D3(BJ)": -197.5, "PBE0-D3(BJ)": -192.9, "r²SCAN-D4": -228.8}, {"member": "an amino group (silicon nitride, as Si(NH2)4), at its H–NHSi(NH2)3: Ru(cymene) + Si(NH2)4 → RuH(NHSi(NH2)3)(cymene) (cymene is p-cymene, C10H14) (Ru(cymene) as a triplet)", "note": "Ru(cymene) is a fragment of the precursor Ru(cymene)(chd), and the cost of making it is left out. In the product the new group has bent back and binds the metal again (Ru–N 2.15 Å, order 0.49), which lowers its enthalpy and entropy. A surface may not allow that, unless it's by a neighbouring group of the site itself. Its own record has other doubts.", "ωB97M-V": -201.0, "PW6B95-D3(BJ)": -201.6, "PBE0-D3(BJ)": -202.9, "r²SCAN-D4": -229.8}, {"member": "an oxygen vacancy, which is an Si–Si bond (silica, as Si(OH)3(Si(OH)3)), at its Si–Si(OH)3: Ru(cymene) + Si(OH)3(Si(OH)3) → Ru(Si(OH)3)2(cymene) (cymene is p-cymene, C10H14) (Ru(cymene) as a triplet)", "note": "Ru(cymene) is a fragment of the precursor Ru(cymene)(chd), and the cost of making it is left out. In the product the new group has bent back and binds the metal again (Ru–O 2.26 Å, order 0.41), which lowers its enthalpy and entropy. A surface may not allow that, unless it's by a neighbouring group of the site itself. Its own record has other doubts.", "ωB97M-V": -301.1, "PW6B95-D3(BJ)": -296.2, "PBE0-D3(BJ)": -291.8, "r²SCAN-D4": -315.8}], "agreement": {"margin": 4.0, "all methods": {"on_each_member's_sign": {"agree": 5, "disagree": 0}, "on_each_pair's_order": {"agree": 7, "disagree": 0, "too_close_to_tell": 3}}, "PW6B95-D3(BJ) against ωB97M-V": {"on_each_member's_sign": {"agree": 5, "disagree": 0}, "on_each_pair's_order": {"agree": 7, "disagree": 0, "too_close_to_tell": 3}, "mean_difference": 1.38, "mean_absolute_difference_as_percent_of_the_mean_size": 0.7, "mean_absolute_difference_in_changes_between_members_as_percent_of_their_mean_size": 5.3}, "PBE0-D3(BJ) against ωB97M-V": {"on_each_member's_sign": {"agree": 5, "disagree": 0}, "on_each_pair's_order": {"agree": 7, "disagree": 0, "too_close_to_tell": 3}, "mean_difference": 3.28, "mean_absolute_difference_as_percent_of_the_mean_size": 1.8, "mean_absolute_difference_in_changes_between_members_as_percent_of_their_mean_size": 11.9}, "r²SCAN-D4 against ωB97M-V": {"on_each_member's_sign": {"agree": 5, "disagree": 0}, "on_each_pair's_order": {"agree": 7, "disagree": 0, "too_close_to_tell": 3}, "mean_difference": -27.6, "mean_absolute_difference_as_percent_of_the_mean_size": 12.1, "mean_absolute_difference_in_changes_between_members_as_percent_of_their_mean_size": 17.1}}}, {"quantity": "the enthalpy of the fastest path's highest saddle over the free reactants at 298 K, in kJ/mol", "methods_and_checks": ["Single points in def2-TZVPD in PySCF, on ωB97X-D3(BJ) structures (or in a few cases ωB97X-V's) that the learned potential OrbMol-v2 proposed, with harmonic thermal terms. Each is one reaction of free molecules in the gas, which was listed by rule, and the pair may react faster in another way. Against measurements on small molecules, ωB97M-V missed three of our five marks. Its reaction enthalpies are off by 7 kJ/mol on average (8%) in 27 cases with no transition metal, which passed, and by 20 (24%) in 14 with one, which missed. Its 16 rates of abstraction are off threefold on average, which passed. Its 12 other rates are off twentyfold, and their changes between like cases by 106%, which missed. The worst are its only two of transition metals: Ti(NMe2)4 with NH3 is ten million times too slow, for no known reason, and Fe(CO)4 with H2, which changes spin, 20,000 times too fast. Its 20 activation energies are off by 7 kJ/mol (42%), which missed. In that order CCSD(T), which lacks that Ti case, is off by 6%, 16%, elevenfold, eightfold and 21%. Four more cases have no calculated rate. Nearly all the rates are of silanes and germanes, and none is of Mo, W, Ru, Rh or Ir, nor of an exchange between centres, a silylation, an addition to an oxo or a transfer of O. The second reactant is a small molecule that stands for one site of a surface, and its other groups only cap the bonds that would go on into the solid. It's free in the gas, so it lacks the solid's stiffness, crowding and neighbouring sites, and a cap that bends round and binds can set a value or a trend. Each molecule is taken as a monomer, though some dimerise, as many of Al's do. No site's model was checked against a measurement on a surface. So a small difference between two sites may be chance."], "members": [{"member": "a phenolic hydroxyl (an oxidised carbon mask, or a resist, as C6H5OH), at its H–OC6H5: Ru(cymene) + C6H5OH → RuH(OC6H5)(cymene) (cymene is p-cymene, C10H14) (Ru(cymene) as a triplet)", "note": "Ru(cymene) is a fragment of the precursor Ru(cymene)(chd), and the cost of making it is left out. The highest saddle is also held by another of the model's groups (Ru–C 2.09 Å, order 0.44; Ru–C 2.27 Å, order 0.51). Unless that is a neighbouring group of the site itself, a surface may not offer it, so the saddle may lie too low. Its own record has other doubts.", "ωB97M-V": -58.1, "PW6B95-D3(BJ)": -64.3, "PBE0-D3(BJ)": -68.7, "r²SCAN-D4": -100.4}, {"member": "a silanol on nitride (silicon nitride, as Si(OH)(NH2)3), at its H–OSi(NH2)3: Ru(cymene) + Si(OH)(NH2)3 → RuH(OSi(NH2)3)(cymene) (cymene is p-cymene, C10H14) (Ru(cymene) as a triplet)", "note": "Ru(cymene) is a fragment of the precursor Ru(cymene)(chd), and the cost of making it is left out. The highest saddle is also held by another of the model's groups (Ru–N 2.20 Å, order 0.40). Unless that is a neighbouring group of the site itself, a surface may not offer it, so the saddle may lie too low. Its own record has other doubts.", "ωB97M-V": -79.9, "PW6B95-D3(BJ)": -85.2, "PBE0-D3(BJ)": -84.6, "r²SCAN-D4": -108.3}, {"member": "a silanol, in a model with no Si–H (silica, as Si(OH)4), at its H–OSi(OH)3: Ru(cymene) + Si(OH)4 → RuH(OSi(OH)3)(cymene) (cymene is p-cymene, C10H14) (Ru(cymene) as a triplet)", "note": "Ru(cymene) is a fragment of the precursor Ru(cymene)(chd), and the cost of making it is left out. The highest saddle is also held by another of the model's groups (Ru–O 2.27 Å, order 0.26). Unless that is a neighbouring group of the site itself, a surface may not offer it, so the saddle may lie too low. Its own record has other doubts.", "ωB97M-V": -32.9, "PW6B95-D3(BJ)": -37.3, "PBE0-D3(BJ)": -31.9, "r²SCAN-D4": -59.1}, {"member": "an amino group (silicon nitride, as Si(NH2)4), at its H–NHSi(NH2)3: Ru(cymene) + Si(NH2)4 → RuH(NHSi(NH2)3)(cymene) (cymene is p-cymene, C10H14) (Ru(cymene) as a triplet)", "note": "Ru(cymene) is a fragment of the precursor Ru(cymene)(chd), and the cost of making it is left out. The highest saddle is also held by another of the model's groups (Ru–N 2.19 Å, order 0.43). Unless that is a neighbouring group of the site itself, a surface may not offer it, so the saddle may lie too low. Its own record has other doubts.", "ωB97M-V": -82.8, "PW6B95-D3(BJ)": -89.5, "PBE0-D3(BJ)": -94.1, "r²SCAN-D4": -114.6}], "agreement": {"margin": 4.0, "all methods": {"on_each_member's_sign": {"agree": 4, "disagree": 0}, "on_each_pair's_order": {"agree": 5, "disagree": 0, "too_close_to_tell": 1}}, "PW6B95-D3(BJ) against ωB97M-V": {"on_each_member's_sign": {"agree": 4, "disagree": 0}, "on_each_pair's_order": {"agree": 5, "disagree": 0, "too_close_to_tell": 1}, "mean_difference": -5.65, "mean_absolute_difference_as_percent_of_the_mean_size": 8.9, "mean_absolute_difference_in_changes_between_members_as_percent_of_their_mean_size": 4.5}, "PBE0-D3(BJ) against ωB97M-V": {"on_each_member's_sign": {"agree": 4, "disagree": 0}, "on_each_pair's_order": {"agree": 5, "disagree": 0, "too_close_to_tell": 1}, "mean_difference": -6.4, "mean_absolute_difference_as_percent_of_the_mean_size": 10.9, "mean_absolute_difference_in_changes_between_members_as_percent_of_their_mean_size": 25.0}, "r²SCAN-D4 against ωB97M-V": {"on_each_member's_sign": {"agree": 4, "disagree": 0}, "on_each_pair's_order": {"agree": 5, "disagree": 0, "too_close_to_tell": 1}, "mean_difference": -32.2, "mean_absolute_difference_as_percent_of_the_mean_size": 50.7, "mean_absolute_difference_in_changes_between_members_as_percent_of_their_mean_size": 30.1}}}]}